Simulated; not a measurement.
{"material": "R-3m SrCN₂(01-12) on P6₃mc GaN(11-20)", "family": "junctions of semiconductors and insulators", "design": {"substrate": "GaN", "film": "SrCN2", "fit": 1}, "method": "One abrupt interface between two stoichiometric slabs in vacuum, at 0 K, with the film strained to the substrate. Indices are on the axes of each space group's standard setting. Each crystal was relaxed beforehand in r²SCAN+rVV10 in VASP. The learned potential PET-MAD ranked its faces and endings, and with D3 chose the arrangement, and but for magnetic metals and some other magnets set the film's thinning and inner displacements and each slab's far face, which DFT holds as they are. r²SCAN+rVV10 in our DFT code (PAW, 480 eV, dipole correction) relaxed up to 6 Å on each side of the interface, and the same atoms of each slab alone, for up to three pairs of endings. The values are those of the pair with the highest work of separation less the cost of its two cuts, which is the potential's less what the bare slabs gain in DFT. Band edges are those of the unstrained bulk crystals in HSE06, plus any spin–orbit shift from r²SCAN in VASP, lined up by the atoms' potentials in each slab's middle, and followed to the interface along any field there.", "check_against_measurements": {"summary": "The valence offsets were compared with published measurements on 103 pairs, whatever face was measured, and the conduction offsets on 40, many of them derived from measured gaps. They were 0.91 and 0.93 eV off (root mean square). Half of the valence offsets were within 0.38 eV, but 19 missed by over 1 eV, and the worst by 3.9 eV. Sorted afterwards, those with a face that is said to be made neutral by a partly filled plane, or with a warning of a field, did no better than predicting no change, and those with a gap of over 6 eV were about 1.2 eV off. The work and the dipole are unchecked. About a fifth of the library was added after this comparison: most of its magnets, ordered alloys and semimetals, every crystal of over 24 atoms, and those with Pr, Nd or a noble gas.", "properties": {"valence offset": {"bar": "missed, with a mean error in a change of 0.92 eV, against a bar of 0.35 and 1.76 for predicting no change", "least_change_taken_as_resolved": "0.95 eV"}, "conduction offset": {"bar": "missed, with a mean error in a change of 0.70 eV, against a bar of 0.35 and 1.42 for predicting no change", "least_change_taken_as_resolved": "0.95 eV"}}}, "known_limit": "Our DFT code often warns that a k-mesh, which is shifted off Γ, lacks the crystal's symmetry. For 107 bulk crystals with that warning, the HSE06 gaps were within 0.1 eV of VASP's. Its effect on the slabs is untested.", "warnings": ["Nothing tests how far the two crystals would react in time, or whether this interface could be grown. Other faces, endings or oxygen contents can give very different values."], "caution": "Some of these results are doubtful; see the notes after them.", "substrate": {"formula": "GaN", "space_group": "P6_3mc", "lattice_lengths_A": [3.182, 3.182, 5.183], "face": "(11-20)", "cells_in_the_ending": 1, "outer_planes_before_relaxing": "Ga₂N₂, Ga₂N₂ at 1.6 Å", "on_the_relaxed_bare_face": "each element's outermost atom lies at a depth of 0.0 Å for N and 0.2 Å for Ga", "hse06_gap_eV": 3.2, "r2scan_rvv10_gap_without_spin_orbit_coupling_eV": 2.32, "spin_orbit_coupling_included": true, "bare_ionisation_energy_eV": 6.62, "bare_electron_affinity_eV": 3.43}, "film": {"formula": "SrCN2", "space_group": "R-3m", "lattice_lengths_A": [3.952, 3.952, 15.122], "face": "(01-12)", "cells_in_the_ending": 1, "outer_planes_before_relaxing": "N, SrC at 0.5 Å, N at 1.0 Å", "on_the_relaxed_bare_face": "each element's outermost atom lies at a depth of 0.0 Å for N, 0.4 Å for C and 0.4 Å for Sr", "note": "The lattice lengths are the unstrained crystal's, and the bare levels the strained film's.", "hse06_gap_eV": 4.41, "r2scan_rvv10_gap_without_spin_orbit_coupling_eV": 3.46, "spin_orbit_coupling_included": true, "bare_ionisation_energy_eV": 5.14, "bare_electron_affinity_eV": 0.73}, "fit": "4 cells of SrCN₂(01-12) on 3 of GaN(11-20), with [01-1-1] along [1-100], in 85.7 Å² and 240 atoms; the film is strained by −0.4% and −1.7% in the plane and +0.8% along its normal", "values": {"valence_offset_eV": -0.31, "conduction_offset_eV": 0.9, "work_of_separation_J_per_m2": 0.91, "shortest_distance_across_A": 2.07, "interface_dipole_eV": -1.8, "alignment": "straddling (type I), with the lower conduction edge in GaN and the higher valence edge in GaN"}, "standard_errors": {}, "definitions": {"valence_offset_eV": "The film's valence edge less the substrate's.", "conduction_offset_eV": "The film's conduction edge less the substrate's.", "work_of_separation_J_per_m2": "The energy to part the interface into two relaxed slabs, with the film still strained.", "shortest_distance_across_A": "The shortest distance between an atom of the substrate and one of the film.", "interface_dipole_eV": "How far joining raises the film's levels against the substrate's, from where a common vacuum level puts them."}, "search": ["the learned potential PET-MAD, with D3's dispersion, relaxed 32 placings, and has a work of separation of 0.93 J/m² for this one", "GaN ends, before relaxing and in one cell of its face, in Ga₂N₂, Ga₂N₂ at 1.6 Å", "SrCN₂ ends, before relaxing and in one cell of its face, in N, SrC at 0.5 Å, N at 1.0 Å"], "other_endings": [], "bonding": "shortest distance across 2.07 Å (N–Ga, the film's atom first); contacts within 1.17 times their covalent radii and 0.7 Å of both atoms' shortest: N–Ga 4.7 per nm² at 2.07–2.15 Å, Sr–N 4.7 per nm² at 2.79–2.89 Å, Sr–Ga 2.3 per nm² at 3.38–3.47 Å", "structure": {"cell_A": [[0.0, 5.512, 0.0], [-15.548, 0.0, 0.0], [0.0, 0.0, 50.4]], "symbols": "Ga Ga N N Ga Ga N N Ga Ga N N Ga Ga N N Ga Ga N N Ga Ga N N Ga Ga N N Ga Ga N N Ga Ga N N Ga Ga N N Ga Ga N N Ga Ga N N Ga Ga N N Ga Ga N N Ga Ga N N Ga Ga N N Ga Ga N N Ga Ga N N Ga Ga N N Ga Ga N N Ga Ga N N Ga Ga N N Ga Ga N N Ga Ga N N Ga Ga N N Ga Ga N N Ga Ga N N Ga Ga N N Ga Ga N N Ga Ga N N Ga Ga N N Ga Ga N N Ga Ga N N Ga Ga N N Ga Ga N N Ga Ga N N N Sr C N N Sr C N N Sr C N N Sr C N N Sr C N N Sr C N N Sr C N N Sr C N N Sr C N N Sr C N N Sr C N N Sr C N N Sr C N N Sr C N N Sr C N N Sr C N N Sr C N N Sr C N N Sr C N N Sr C N N Sr C N N Sr C N N Sr C N N Sr C N", "substrate_atoms": 144, "positions_from_the_learned_potential_A": [[-5.31, 0.73, 7.49], [-7.9, 4.78, 7.49], [-7.12, 0.93, 7.26], [-9.71, 4.57, 7.26], [-5.18, 3.65, 8.81], [-7.77, 1.86, 8.81], [-7.13, 3.68, 8.85], [-9.72, 1.84, 8.85], [-5.19, 0.91, 10.47], [-7.78, 4.6, 10.47], [-7.14, 0.93, 10.44], [-9.73, 4.58, 10.44], [-5.18, 3.67, 12.03], [-7.77, 1.84, 12.03], [-7.14, 3.67, 12.03], [-9.73, 1.84, 12.03], [-5.18, 0.92, 13.63], [-7.77, 4.59, 13.63], [-7.14, 0.92, 13.63], [-9.73, 4.59, 13.63], [-5.18, 3.67, 15.22], [-7.77, 1.84, 15.22], [-7.14, 3.67, 15.22], [-9.73, 1.84, 15.22], [-5.18, 0.92, 16.81], [-7.77, 4.59, 16.81], [-7.14, 0.92, 16.81], [-9.73, 4.59, 16.81], [-5.18, 3.67, 18.4], [-7.77, 1.84, 18.4], [-7.14, 3.67, 18.4], [-9.73, 1.84, 18.4], [-5.18, 0.91, 20.0], [-7.76, 4.59, 20.0], [-7.13, 0.92, 20.0], [-9.71, 4.6, 19.96], [-5.18, 3.64, 21.6], [-7.76, 1.83, 21.61], [-7.13, 3.68, 21.58], [-9.72, 1.83, 21.55], [-5.17, 0.84, 23.23], [-7.72, 4.59, 23.23], [-7.14, 0.93, 23.26], [-9.69, 4.59, 23.11], [-5.24, 3.38, 24.74], [-7.94, 1.98, 24.74], [-7.12, 3.69, 24.79], [-9.83, 1.77, 24.68], [-0.13, 0.73, 7.49], [-2.72, 4.78, 7.49], [-1.93, 0.93, 7.26], [-4.52, 4.57, 7.26], [-0.0, 3.65, 8.81], [-2.59, 1.86, 8.81], [-1.95, 3.68, 8.85], [-4.54, 1.84, 8.85], [-0.01, 0.91, 10.47], [-2.6, 4.6, 10.47], [-1.96, 0.93, 10.44], [-4.55, 4.58, 10.44], [-0.0, 3.67, 12.03], [-2.59, 1.84, 12.03], [-1.95, 3.67, 12.03], [-4.54, 1.84, 12.03], [-0.0, 0.92, 13.63], [-2.59, 4.59, 13.63], [-1.95, 0.92, 13.63], [-4.54, 4.59, 13.63], [-0.0, 3.67, 15.22], [-2.59, 1.84, 15.22], [-1.95, 3.67, 15.22], [-4.54, 1.84, 15.22], [-0.0, 0.92, 16.81], [-2.59, 4.59, 16.81], [-1.95, 0.92, 16.81], [-4.54, 4.59, 16.81], [-0.0, 3.67, 18.4], [-2.59, 1.84, 18.4], [-1.95, 3.67, 18.4], [-4.54, 1.84, 18.4], [-0.01, 0.92, 19.98], [-2.6, 4.6, 19.99], [-1.96, 0.93, 19.99], [-4.55, 4.58, 20.0], [-0.02, 3.67, 21.52], [-2.6, 1.84, 21.6], [-1.97, 3.69, 21.57], [-4.55, 1.79, 21.59], [-15.54, 0.91, 23.16], [-2.61, 4.63, 23.19], [-1.92, 0.94, 23.18], [-4.55, 4.51, 23.24], [-0.15, 3.45, 24.43], [-2.59, 1.96, 24.73], [-1.94, 3.78, 24.75], [-4.44, 1.67, 24.75], [-10.49, 0.73, 7.49], [-13.08, 4.78, 7.49], [-12.3, 0.93, 7.26], [-14.89, 4.57, 7.26], [-10.37, 3.65, 8.81], [-12.96, 1.86, 8.81], [-12.32, 3.68, 8.85], [-14.91, 1.84, 8.85], [-10.37, 0.91, 10.47], [-12.96, 4.6, 10.47], [-12.33, 0.93, 10.44], [-14.92, 4.58, 10.44], [-10.37, 3.67, 12.03], [-12.96, 1.84, 12.03], [-12.32, 3.67, 12.03], [-14.91, 1.84, 12.03], [-10.37, 0.92, 13.63], [-12.96, 4.59, 13.63], [-12.32, 0.92, 13.63], [-14.91, 4.59, 13.63], [-10.37, 3.67, 15.22], [-12.96, 1.84, 15.22], [-12.32, 3.67, 15.22], [-14.91, 1.84, 15.22], [-10.37, 0.92, 16.81], [-12.96, 4.59, 16.81], [-12.32, 0.92, 16.81], [-14.91, 4.59, 16.81], [-10.37, 3.67, 18.4], [-12.96, 1.84, 18.4], [-12.32, 3.67, 18.4], [-14.91, 1.84, 18.4], [-10.36, 0.92, 19.97], [-12.96, 4.61, 19.97], [-12.32, 0.93, 19.99], [-14.91, 4.61, 19.97], [-10.35, 3.66, 21.51], [-12.96, 1.87, 21.56], [-12.31, 3.71, 21.55], [-14.91, 1.84, 21.55], [-10.39, 0.88, 23.12], [-12.95, 4.66, 23.15], [-12.33, 0.98, 23.17], [-14.89, 4.6, 23.14], [-10.51, 3.45, 24.38], [-12.98, 2.04, 24.69], [-12.28, 3.82, 24.7], [-14.86, 1.82, 24.71], [-2.93, 1.92, 43.14], [-0.98, 3.46, 42.7], [-14.59, 0.77, 42.74], [-14.58, 5.12, 42.31], [-0.99, 3.33, 40.14], [-14.59, 4.98, 39.66], [-0.99, 2.21, 39.62], [-0.99, 1.1, 39.11], [-2.93, 4.73, 37.03], [-0.99, 0.87, 36.49], [-14.59, 3.62, 36.49], [-14.59, 2.51, 35.96], [-0.99, 0.63, 33.88], [-14.59, 2.27, 33.35], [-0.99, 5.03, 33.35], [-0.99, 3.92, 32.82], [-2.84, 1.89, 30.72], [-0.94, 3.7, 30.22], [-14.6, 1.11, 30.14], [-14.72, 0.04, 29.55], [-0.76, 3.53, 27.61], [-14.68, 0.07, 26.97], [-1.19, 2.52, 27.08], [-1.59, 1.5, 26.51], [-6.81, 1.92, 43.14], [-4.87, 3.46, 42.7], [-2.92, 0.77, 42.74], [-2.92, 5.12, 42.31], [-4.87, 3.33, 40.14], [-2.93, 4.98, 39.66], [-4.87, 2.21, 39.62], [-4.87, 1.1, 39.11], [-6.82, 4.73, 37.03], [-4.87, 0.87, 36.49], [-2.93, 3.62, 36.49], [-2.93, 2.51, 35.96], [-4.87, 0.63, 33.88], [-2.93, 2.27, 33.35], [-4.87, 5.03, 33.35], [-4.87, 3.92, 32.82], [-6.92, 1.93, 30.71], [-4.86, 3.45, 30.2], [-2.9, 0.77, 30.21], [-2.95, 5.16, 29.71], [-4.85, 3.57, 26.82], [-2.94, 5.08, 27.08], [-4.84, 2.42, 27.31], [-4.82, 1.34, 27.85], [-10.7, 1.92, 43.14], [-8.75, 3.46, 42.7], [-6.81, 0.77, 42.74], [-6.81, 5.12, 42.31], [-8.76, 3.33, 40.14], [-6.82, 4.98, 39.66], [-8.76, 2.21, 39.62], [-8.76, 1.1, 39.11], [-10.7, 4.73, 37.03], [-8.76, 0.87, 36.49], [-6.82, 3.62, 36.49], [-6.82, 2.51, 35.96], [-8.76, 0.63, 33.88], [-6.82, 2.27, 33.35], [-8.76, 5.03, 33.35], [-8.76, 3.92, 32.82], [-10.81, 2.22, 30.72], [-8.8, 3.76, 30.24], [-6.82, 0.8, 30.23], [-6.74, 5.18, 29.75], [-8.97, 3.73, 27.6], [-6.74, 5.15, 27.13], [-8.54, 2.66, 27.21], [-8.12, 1.59, 26.78], [-14.59, 1.92, 43.14], [-12.64, 3.46, 42.7], [-10.7, 0.77, 42.74], [-10.7, 5.12, 42.31], [-12.65, 3.33, 40.14], [-10.7, 4.98, 39.66], [-12.65, 2.21, 39.62], [-12.65, 1.1, 39.11], [-14.59, 4.73, 37.03], [-12.65, 0.87, 36.49], [-10.7, 3.62, 36.49], [-10.7, 2.51, 35.96], [-12.65, 0.63, 33.88], [-10.7, 2.27, 33.35], [-12.65, 5.03, 33.35], [-12.65, 3.92, 32.82], [-14.47, 2.18, 30.73], [-12.66, 3.99, 30.24], [-10.72, 1.14, 30.15], [-10.63, 0.05, 29.58], [-12.69, 3.86, 27.69], [-10.63, 0.12, 26.96], [-12.66, 2.77, 27.2], [-12.64, 1.64, 26.67]], "relaxed_positions_A": [[-5.31, 0.73, 7.49], [-7.9, 4.78, 7.49], [-7.12, 0.93, 7.26], [-9.71, 4.57, 7.26], [-5.18, 3.65, 8.81], [-7.77, 1.86, 8.81], [-7.13, 3.68, 8.85], [-9.72, 1.84, 8.85], [-5.19, 0.91, 10.47], [-7.78, 4.6, 10.47], [-7.14, 0.93, 10.44], [-9.73, 4.58, 10.44], [-5.18, 3.67, 12.03], [-7.77, 1.84, 12.03], [-7.14, 3.67, 12.03], [-9.73, 1.84, 12.03], [-5.18, 0.92, 13.63], [-7.77, 4.59, 13.63], [-7.14, 0.92, 13.63], [-9.73, 4.59, 13.63], [-5.18, 3.67, 15.22], [-7.77, 1.84, 15.22], [-7.14, 3.67, 15.22], [-9.73, 1.84, 15.22], [-5.18, 0.92, 16.81], [-7.77, 4.59, 16.81], [-7.14, 0.92, 16.81], [-9.73, 4.59, 16.81], [-5.18, 3.67, 18.4], [-7.77, 1.84, 18.4], [-7.14, 3.67, 18.4], [-9.73, 1.84, 18.4], [-5.18, 0.91, 20.0], [-7.76, 4.59, 20.0], [-7.13, 0.92, 20.0], [-9.71, 4.6, 19.97], [-5.18, 3.63, 21.61], [-7.76, 1.83, 21.61], [-7.13, 3.68, 21.59], [-9.72, 1.83, 21.55], [-5.17, 0.84, 23.23], [-7.73, 4.59, 23.23], [-7.14, 0.93, 23.26], [-9.69, 4.59, 23.12], [-5.25, 3.37, 24.74], [-7.94, 1.99, 24.73], [-7.12, 3.7, 24.8], [-9.83, 1.77, 24.7], [-0.13, 0.73, 7.49], [-2.72, 4.78, 7.49], [-1.93, 0.93, 7.26], [-4.52, 4.57, 7.26], [-0.0, 3.65, 8.81], [-2.59, 1.86, 8.81], [-1.95, 3.68, 8.85], [-4.54, 1.84, 8.85], [-0.01, 0.91, 10.47], [-2.6, 4.6, 10.47], [-1.96, 0.93, 10.44], [-4.55, 4.58, 10.44], [-0.0, 3.67, 12.03], [-2.59, 1.84, 12.03], [-1.95, 3.67, 12.03], [-4.54, 1.84, 12.03], [-0.0, 0.92, 13.63], [-2.59, 4.59, 13.63], [-1.95, 0.92, 13.63], [-4.54, 4.59, 13.63], [-0.0, 3.67, 15.22], [-2.59, 1.84, 15.22], [-1.95, 3.67, 15.22], [-4.54, 1.84, 15.22], [-0.0, 0.92, 16.81], [-2.59, 4.59, 16.81], [-1.95, 0.92, 16.81], [-4.54, 4.59, 16.81], [-0.0, 3.67, 18.4], [-2.59, 1.84, 18.4], [-1.95, 3.67, 18.4], [-4.54, 1.84, 18.4], [-0.02, 0.92, 19.98], [-2.6, 4.6, 19.99], [-1.96, 0.92, 20.0], [-4.55, 4.57, 20.01], [-0.02, 3.67, 21.53], [-2.61, 1.84, 21.6], [-1.97, 3.69, 21.58], [-4.56, 1.78, 21.6], [-15.54, 0.9, 23.17], [-2.62, 4.63, 23.19], [-1.93, 0.95, 23.19], [-4.56, 4.5, 23.25], [-0.16, 3.44, 24.44], [-2.6, 1.96, 24.73], [-1.95, 3.77, 24.75], [-4.46, 1.66, 24.76], [-10.49, 0.73, 7.49], [-13.08, 4.78, 7.49], [-12.3, 0.93, 7.26], [-14.89, 4.57, 7.26], [-10.37, 3.65, 8.81], [-12.96, 1.86, 8.81], [-12.32, 3.68, 8.85], [-14.91, 1.84, 8.85], [-10.37, 0.91, 10.47], [-12.96, 4.6, 10.47], [-12.33, 0.93, 10.44], [-14.92, 4.58, 10.44], [-10.37, 3.67, 12.03], [-12.96, 1.84, 12.03], [-12.32, 3.67, 12.03], [-14.91, 1.84, 12.03], [-10.37, 0.92, 13.63], [-12.96, 4.59, 13.63], [-12.32, 0.92, 13.63], [-14.91, 4.59, 13.63], [-10.37, 3.67, 15.22], [-12.96, 1.84, 15.22], [-12.32, 3.67, 15.22], [-14.91, 1.84, 15.22], [-10.37, 0.92, 16.81], [-12.96, 4.59, 16.81], [-12.32, 0.92, 16.81], [-14.91, 4.59, 16.81], [-10.37, 3.67, 18.4], [-12.96, 1.84, 18.4], [-12.32, 3.67, 18.4], [-14.91, 1.84, 18.4], [-10.36, 0.92, 19.97], [-12.96, 4.61, 19.97], [-12.31, 0.93, 19.99], [-14.91, 4.61, 19.98], [-10.35, 3.66, 21.51], [-12.97, 1.88, 21.56], [-12.31, 3.71, 21.55], [-14.92, 1.84, 21.56], [-10.39, 0.88, 23.12], [-12.96, 4.67, 23.15], [-12.33, 0.98, 23.17], [-14.9, 4.59, 23.14], [-10.52, 3.45, 24.38], [-12.99, 2.04, 24.69], [-12.29, 3.82, 24.7], [-14.86, 1.82, 24.72], [-2.91, 1.94, 43.11], [-0.97, 3.49, 42.67], [-14.58, 0.79, 42.71], [-14.57, 5.14, 42.29], [-0.98, 3.35, 40.11], [-14.58, 5.0, 39.63], [-0.98, 2.24, 39.6], [-0.98, 1.13, 39.08], [-2.92, 4.76, 37.0], [-0.97, 0.89, 36.47], [-14.58, 3.65, 36.47], [-14.58, 2.54, 35.94], [-0.97, 0.65, 33.86], [-14.58, 2.3, 33.33], [-0.97, 5.05, 33.33], [-0.97, 3.94, 32.79], [-2.82, 1.88, 30.72], [-0.93, 3.69, 30.21], [-14.59, 1.11, 30.15], [-14.72, 0.03, 29.57], [-0.75, 3.53, 27.62], [-14.67, 0.09, 26.96], [-1.18, 2.51, 27.1], [-1.59, 1.49, 26.54], [-6.8, 1.94, 43.11], [-4.86, 3.49, 42.67], [-2.91, 0.79, 42.71], [-2.91, 5.14, 42.29], [-4.86, 3.35, 40.11], [-2.92, 5.0, 39.63], [-4.86, 2.24, 39.6], [-4.86, 1.13, 39.08], [-6.81, 4.76, 37.0], [-4.86, 0.89, 36.47], [-2.92, 3.65, 36.47], [-2.92, 2.54, 35.94], [-4.86, 0.65, 33.86], [-2.92, 2.3, 33.33], [-4.86, 5.05, 33.33], [-4.86, 3.94, 32.79], [-6.91, 1.92, 30.72], [-4.85, 3.42, 30.16], [-2.89, 0.75, 30.23], [-2.95, 5.14, 29.73], [-4.85, 3.57, 26.85], [-2.94, 5.08, 27.09], [-4.82, 2.42, 27.35], [-4.8, 1.36, 27.91], [-10.69, 1.94, 43.11], [-8.74, 3.49, 42.67], [-6.8, 0.79, 42.71], [-6.8, 5.14, 42.29], [-8.75, 3.35, 40.11], [-6.8, 5.0, 39.63], [-8.75, 2.24, 39.6], [-8.75, 1.13, 39.08], [-10.69, 4.76, 37.0], [-8.75, 0.89, 36.47], [-6.81, 3.65, 36.47], [-6.81, 2.54, 35.94], [-8.75, 0.65, 33.86], [-6.81, 2.3, 33.33], [-8.75, 5.05, 33.33], [-8.75, 3.94, 32.79], [-10.81, 2.23, 30.72], [-8.8, 3.75, 30.22], [-6.82, 0.78, 30.25], [-6.73, 5.16, 29.78], [-8.95, 3.74, 27.6], [-6.72, 5.16, 27.14], [-8.54, 2.66, 27.23], [-8.12, 1.57, 26.81], [-14.58, 1.94, 43.11], [-12.63, 3.49, 42.67], [-10.69, 0.79, 42.71], [-10.69, 5.14, 42.29], [-12.64, 3.35, 40.11], [-10.69, 5.0, 39.63], [-12.64, 2.24, 39.6], [-12.64, 1.13, 39.08], [-14.58, 4.76, 37.0], [-12.64, 0.89, 36.47], [-10.69, 3.65, 36.47], [-10.69, 2.54, 35.94], [-12.64, 0.65, 33.86], [-10.69, 2.3, 33.33], [-12.64, 5.05, 33.33], [-12.64, 3.94, 32.79], [-14.45, 2.18, 30.73], [-12.64, 4.0, 30.22], [-10.71, 1.14, 30.16], [-10.61, 0.05, 29.59], [-12.67, 3.87, 27.69], [-10.6, 0.14, 26.95], [-12.65, 2.76, 27.22], [-12.63, 1.62, 26.68]], "largest_force_eV_per_A": 0.038}, "notes_on_the_results": {"warnings": ["The joined cell has rearranged, moving an atom of N in SrCN₂ by 1.4 Å, and another search could end elsewhere."]}, "run_times": ["structure search with the learned potential PET-MAD and D3 (240 atoms): 577 s on 16 vCPUs (Intel Xeon).", "r²SCAN+rVV10 potentials and edges of a bulk crystal in our DFT code, 2 runs (4 atoms): 6 to 8 s each on 16 vCPUs (AMD EPYC, Intel Xeon).", "HSE06 band edges of a bulk crystal in our DFT code, 2 runs (4 atoms): 6 to 9 s each on 16 vCPUs (AMD EPYC, Intel Xeon).", "r²SCAN+rVV10 relaxation of a slab in our DFT code, 3 runs (96 to 240 atoms): 109 to 987 s each on 16 vCPUs (AMD EPYC).", "r²SCAN+rVV10 single point of a slab in our DFT code, 3 runs (96 to 240 atoms): 48 to 325 s each on 16 vCPUs (AMD EPYC)."]}